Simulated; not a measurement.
{"series": "Adsorption of the radicals CH3, NH2, OH and F on chlorinated α-Al₂O₃(0001), with 5.1 terminal Cl and 5.1 bridging OH per nm²", "what_changes": "the element", "about": "These values are gathered from the members' own records, and the series may have further members that aren't given here. A pair of members is compared in the methods that have both. The methods disagree on it if two put it in opposite orders, each by more than any stated margin, and it's otherwise too close to tell if one is within that margin. Signs are counted likewise. A percentage is null where the mean size is within the margin. Agreement between methods doesn't show that they're right.", "quantities": [{"quantity": "adsorption energy, in eV", "methods_and_checks": ["Plane-wave PAW DFT, with one adsorbate in a periodic slab's cell. A learned potential proposed the poses, r²SCAN+rVV10 relaxed the best, and the other functionals took its lowest structure, which they relaxed again on metals and left as it was elsewhere, so another form may be lower in them. Each value is for the lowest structure found in which the adsorbate stays whole, counted from the clean slab and the free adsorbate, and is negative for binding. A member that reacted in every start, or in effect in its lowest structure, is missing. Reactions weren't searched for and no barrier was calculated, so a member with no remark on a lower product may be only metastable too. Members can also differ in their cell, as each one's coverage shows, and unlike surfaces in their slab's thickness and in how fully they're ended."], "members": [{"member": "NH2", "note": "0.7 per nm²; N bonded to the surface's Al at 2.06 Å, hydrogen-bonded, reaching below the outermost atoms; the search also met a lower product of a reaction, at -1.59 eV in r²SCAN+rVV10; its class is unchecked against measurements", "r²SCAN+rVV10": -1.3, "rev-vdW-DF2": -1.4, "RPBE-D3": -1.2, "HSE06-D3": -1.19, "ωB97M-V": -1.08}, {"member": "OH", "note": "0.7 per nm²; O bonded to the surface's Al at 1.77 Å; its class is unchecked against measurements", "r²SCAN+rVV10": -1.36, "rev-vdW-DF2": -1.58, "RPBE-D3": -1.23, "HSE06-D3": -1.13, "ωB97M-V": -1.06}, {"member": "F", "note": "0.7 per nm²; F bonded to the surface's Al at 1.73 Å, hydrogen-bonded, reaching below the outermost atoms; the search also met a lower product of a reaction, at -2.43 eV in r²SCAN+rVV10; its class is unchecked against measurements; its own record has a doubt", "r²SCAN+rVV10": -2.09, "rev-vdW-DF2": -2.41, "RPBE-D3": -1.97, "HSE06-D3": -1.75, "ωB97M-V": -1.75}], "agreement": {"margin": 0.05, "all methods": {"on_each_member's_sign": {"agree": 3, "disagree": 0}, "on_each_pair's_order": {"agree": 2, "disagree": 1}}, "rev-vdW-DF2 against r²SCAN+rVV10": {"on_each_member's_sign": {"agree": 3, "disagree": 0}, "on_each_pair's_order": {"agree": 3, "disagree": 0}, "mean_difference": -0.213, "mean_absolute_difference_as_percent_of_the_mean_size": 13.5, "mean_absolute_difference_in_changes_between_members_as_percent_of_their_mean_size": 27.8}, "RPBE-D3 against r²SCAN+rVV10": {"on_each_member's_sign": {"agree": 3, "disagree": 0}, "on_each_pair's_order": {"agree": 2, "disagree": 0, "too_close_to_tell": 1}, "mean_difference": 0.117, "mean_absolute_difference_as_percent_of_the_mean_size": 7.4, "mean_absolute_difference_in_changes_between_members_as_percent_of_their_mean_size": 3.8}, "HSE06-D3 against r²SCAN+rVV10": {"on_each_member's_sign": {"agree": 3, "disagree": 0}, "on_each_pair's_order": {"agree": 2, "disagree": 1}, "mean_difference": 0.227, "mean_absolute_difference_as_percent_of_the_mean_size": 14.3, "mean_absolute_difference_in_changes_between_members_as_percent_of_their_mean_size": 29.1}, "ωB97M-V against r²SCAN+rVV10": {"on_each_member's_sign": {"agree": 3, "disagree": 0}, "on_each_pair's_order": {"agree": 2, "disagree": 0, "too_close_to_tell": 1}, "mean_difference": 0.287, "mean_absolute_difference_as_percent_of_the_mean_size": 18.1, "mean_absolute_difference_in_changes_between_members_as_percent_of_their_mean_size": 15.2}}}]}